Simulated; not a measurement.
{"material": "I-42d CdGeAs₂(110) on Pna2₁ BiInO₃(100)", "family": "junctions of semiconductors and insulators", "design": {"substrate": "BiInO3", "film": "CdGeAs2", "fit": 1}, "method": "One abrupt interface between two stoichiometric slabs in vacuum, at 0 K, with the film strained to the substrate. Indices are on the axes of each space group's standard setting. Each crystal was relaxed beforehand in r²SCAN+rVV10 in VASP. The learned potential PET-MAD ranked its faces and endings, and with D3 chose the arrangement, and but for magnetic metals and some other magnets set the film's thinning and inner displacements and each slab's far face, which DFT holds as they are. r²SCAN+rVV10 in our DFT code (PAW, 480 eV, dipole correction) relaxed up to 6 Å on each side of the interface, and the same atoms of each slab alone, for up to three pairs of endings. The values are those of the pair with the highest work of separation less the cost of its two cuts, which is the potential's less what the bare slabs gain in DFT. Band edges are those of the unstrained bulk crystals in HSE06, plus any spin–orbit shift, lined up by the atoms' potentials in each slab's middle, and followed to the interface along any field there. The spin–orbit shifts of BiInO₃ and CdGeAs₂ are HSE06's own, on that build. They're how far the whole zone's edges move, against the mean potential, when the coupling is turned on.", "check_against_measurements": {"summary": "The valence offsets were compared with published measurements on 103 pairs, whatever face was measured, and the conduction offsets on 40, many of them derived from measured gaps. They were 0.91 and 0.93 eV off (root mean square). Half of the valence offsets were within 0.38 eV, but 19 missed by over 1 eV, and the worst by 3.9 eV. Sorted afterwards, those with a face that is said to be made neutral by a partly filled plane, or with a warning of a field, did no better than predicting no change, and those with a gap of over 6 eV were about 1.2 eV off. The work and the dipole are unchecked. About a fifth of the library was added after this comparison: most of its magnets, ordered alloys and semimetals, every crystal of over 24 atoms, and those with Pr, Nd or a noble gas.", "properties": {"valence offset": {"bar": "missed, with a mean error in a change of 0.92 eV, against a bar of 0.35 and 1.76 for predicting no change", "least_change_taken_as_resolved": "0.95 eV"}, "conduction offset": {"bar": "missed, with a mean error in a change of 0.70 eV, against a bar of 0.35 and 1.42 for predicting no change", "least_change_taken_as_resolved": "0.95 eV"}}}, "known_limit": "Our DFT code often warns that a k-mesh, which is shifted off Γ, lacks the crystal's symmetry. For 107 bulk crystals with that warning, the HSE06 gaps were within 0.1 eV of VASP's. Its effect on the slabs is untested.", "warnings": ["Nothing tests how far the two crystals would react in time, or whether this interface could be grown. Other faces, endings or oxygen contents can give very different values."], "caution": "Some of these results are doubtful; see the notes after them.", "substrate": {"formula": "BiInO3", "space_group": "Pna2_1", "lattice_lengths_A": [5.972, 5.618, 8.322], "face": "(100)", "cells_in_the_ending": 1, "outer_planes_before_relaxing": "O₂, BiO at 0.9 Å, In₂O at 1.3 Å, Bi at 1.6 Å", "on_the_relaxed_bare_face": "each element's outermost atom lies at a depth of 0.0 Å for O, 0.5 Å for Bi and 1.1 Å for In", "hse06_gap_eV": 3.68, "r2scan_rvv10_gap_without_spin_orbit_coupling_eV": 3.42, "spin_orbit_coupling_included": true, "bare_ionisation_energy_eV": 6.92, "bare_electron_affinity_eV": 3.24}, "film": {"formula": "CdGeAs2", "space_group": "I-42d", "lattice_lengths_A": [5.96, 5.96, 11.266], "face": "(110)", "cells_in_the_ending": 1, "outer_planes_before_relaxing": "CdGeAs₂, CdGeAs₂ at 2.2 Å", "on_the_relaxed_bare_face": "each element's outermost atom lies at a depth of 0.0 Å for As, 0.9 Å for Cd and 1.0 Å for Ge", "note": "The lattice lengths are the unstrained crystal's, and the bare levels the strained film's.", "hse06_gap_eV": 0.44, "r2scan_rvv10_gap_without_spin_orbit_coupling_eV": 0.15, "spin_orbit_coupling_included": true, "bare_ionisation_energy_eV": 5.06, "bare_electron_affinity_eV": 4.62}, "fit": "2 cells of CdGeAs₂(110) on 2 of BiInO₃(100), with [1-10] along [001], in 93.5 Å² and 228 atoms; the film is strained by −0.3% and −1.3% in the plane and +0.5% along its normal", "values": {"valence_offset_eV": 1.9, "conduction_offset_eV": -1.34, "work_of_separation_J_per_m2": 1.13, "shortest_distance_across_A": 1.79, "interface_dipole_eV": 0.04, "alignment": "straddling (type I), with the lower conduction edge in CdGeAs₂ and the higher valence edge in CdGeAs₂"}, "standard_errors": {}, "definitions": {"valence_offset_eV": "The film's valence edge less the substrate's.", "conduction_offset_eV": "The film's conduction edge less the substrate's.", "work_of_separation_J_per_m2": "The energy to part the interface into two relaxed slabs, with the film still strained.", "shortest_distance_across_A": "The shortest distance between an atom of the substrate and one of the film.", "interface_dipole_eV": "How far joining raises the film's levels against the substrate's, from where a common vacuum level puts them."}, "search": ["the learned potential PET-MAD, with D3's dispersion, relaxed 32 placings, and has a work of separation of 1.09 J/m² for this one", "BiInO₃ ends, before relaxing and in one cell of its face, in O₂, BiO at 0.9 Å, In₂O at 1.3 Å, Bi at 1.6 Å", "CdGeAs₂ ends, before relaxing and in one cell of its face, in CdGeAs₂, CdGeAs₂ at 2.2 Å"], "other_endings": [], "bonding": "shortest distance across 1.79 Å (Ge–O, the film's atom first); contacts within 1.17 times their covalent radii and 0.7 Å of both atoms' shortest: Ge–O 2.1 per nm² at 1.79–1.82 Å, Cd–O 2.1 per nm² at 2.25–2.35 Å, As–Bi 4.3 per nm² at 2.86–3.10 Å", "structure": {"cell_A": [[0.0, 8.322, 0.0], [-11.237, 0.0, 0.0], [0.0, 0.0, 57.6]], "symbols": "O O Bi O In In O Bi O O O O Bi O In In O Bi O O O O Bi O In In O Bi O O O O Bi O In In O Bi O O O O Bi O In In O Bi O O O O Bi O In In O Bi O O O O Bi O In In O Bi O O O O Bi O In In O Bi O O O O Bi O In In O Bi O O O O Bi O In In O Bi O O O O Bi O In In O Bi O O O O Bi O In In O Bi O O O O Bi O In In O Bi O O O O Bi O In In O Bi O O As Cd Ge As As Cd Ge As As Cd Ge As As Cd Ge As As Cd Ge As As Cd Ge As As Cd Ge As As Cd Ge As As Cd Ge As As Cd Ge As As Cd Ge As As Cd Ge As As Cd Ge As As Cd Ge As As Cd Ge As As Cd Ge As As Cd Ge As As Cd Ge As As Cd Ge As As Cd Ge As As Cd Ge As As Cd Ge As", "substrate_atoms": 140, "positions_from_the_learned_potential_A": [[-1.79, 5.84, 7.09], [-1.68, 1.86, 7.16], [-2.58, 0.0, 7.62], [-4.89, 3.95, 7.79], [-0.06, 5.93, 8.21], [-5.59, 2.03, 8.28], [-0.64, 8.03, 8.48], [-2.77, 4.31, 8.28], [-3.75, 6.19, 9.06], [-3.82, 1.15, 9.18], [-1.1, 5.35, 9.98], [-0.85, 1.95, 10.24], [-0.04, 8.25, 10.79], [-3.49, 3.85, 10.78], [-2.84, 5.98, 11.09], [-2.84, 1.85, 11.05], [-2.18, 8.02, 11.37], [-5.62, 4.11, 11.5], [-4.72, 6.11, 12.1], [-4.52, 1.2, 12.33], [-1.72, 5.37, 12.86], [-1.91, 1.94, 13.11], [-2.8, 8.31, 13.74], [-4.98, 3.87, 13.81], [-0.0, 6.02, 14.09], [-5.62, 1.86, 14.09], [-0.64, 8.03, 14.37], [-2.82, 4.15, 14.44], [-3.71, 6.1, 15.07], [-3.9, 1.2, 15.32], [-1.09, 5.37, 15.84], [-0.9, 1.94, 16.09], [-0.01, 8.31, 16.72], [-3.45, 3.87, 16.8], [-2.81, 6.02, 17.07], [-2.81, 1.86, 17.07], [-2.17, 8.03, 17.35], [-5.61, 4.15, 17.42], [-4.72, 6.1, 18.05], [-4.52, 1.2, 18.3], [-1.72, 5.37, 18.83], [-1.91, 1.94, 19.08], [-2.8, 8.31, 19.71], [-4.98, 3.87, 19.78], [-0.0, 6.02, 20.06], [-5.62, 1.86, 20.06], [-0.64, 8.03, 20.34], [-2.82, 4.15, 20.41], [-3.71, 6.1, 21.04], [-3.9, 1.2, 21.29], [-1.09, 5.37, 21.82], [-0.9, 1.93, 22.08], [-11.24, 8.25, 22.64], [-3.32, 3.83, 22.81], [-2.74, 6.04, 23.09], [-2.75, 1.75, 23.08], [-2.12, 8.05, 23.37], [-5.44, 3.98, 23.25], [-4.7, 6.03, 23.86], [-4.61, 1.55, 24.05], [-1.8, 5.33, 24.95], [-1.94, 2.08, 25.42], [-2.68, 0.16, 26.5], [-5.25, 3.92, 25.59], [-0.04, 6.09, 25.79], [-5.65, 1.83, 25.86], [-0.54, 8.11, 26.09], [-2.94, 3.86, 26.42], [-4.35, 6.18, 27.47], [-4.04, 1.9, 27.21], [-7.4, 5.84, 7.09], [-7.3, 1.86, 7.16], [-8.2, 0.0, 7.62], [-10.5, 3.95, 7.79], [-5.67, 5.93, 8.21], [-11.21, 2.03, 8.28], [-6.26, 8.03, 8.48], [-8.38, 4.31, 8.28], [-9.36, 6.19, 9.06], [-9.44, 1.15, 9.18], [-6.72, 5.35, 9.98], [-6.47, 1.95, 10.24], [-5.66, 8.25, 10.79], [-9.11, 3.85, 10.78], [-8.46, 5.98, 11.09], [-8.46, 1.85, 11.05], [-7.8, 8.02, 11.37], [-0.0, 4.11, 11.5], [-10.34, 6.11, 12.1], [-10.14, 1.2, 12.33], [-7.33, 5.37, 12.86], [-7.53, 1.94, 13.11], [-8.42, 8.31, 13.74], [-10.59, 3.87, 13.81], [-5.62, 6.02, 14.09], [-11.23, 1.86, 14.09], [-6.26, 8.03, 14.37], [-8.43, 4.15, 14.44], [-9.32, 6.1, 15.07], [-9.52, 1.2, 15.32], [-6.71, 5.37, 15.84], [-6.52, 1.94, 16.09], [-5.63, 8.31, 16.72], [-9.07, 3.87, 16.8], [-8.43, 6.02, 17.07], [-8.43, 1.86, 17.07], [-7.78, 8.03, 17.35], [-11.23, 4.15, 17.42], [-10.34, 6.1, 18.05], [-10.14, 1.2, 18.3], [-7.33, 5.37, 18.83], [-7.53, 1.94, 19.08], [-8.42, 8.31, 19.71], [-10.59, 3.87, 19.78], [-5.62, 6.02, 20.06], [-11.23, 1.86, 20.06], [-6.26, 8.03, 20.34], [-8.43, 4.15, 20.41], [-9.32, 6.1, 21.04], [-9.52, 1.2, 21.29], [-6.71, 5.37, 21.82], [-6.57, 1.92, 22.04], [-5.59, 0.02, 22.71], [-9.02, 3.87, 22.81], [-8.38, 5.99, 23.03], [-8.43, 1.83, 23.06], [-7.84, 8.02, 23.4], [-11.17, 4.08, 23.3], [-10.35, 6.1, 23.88], [-10.18, 1.24, 24.12], [-7.6, 5.72, 25.14], [-7.64, 1.96, 25.19], [-8.2, 8.14, 25.69], [-10.61, 3.88, 25.56], [-5.55, 6.04, 25.76], [-11.09, 1.81, 25.86], [-6.06, 8.06, 25.57], [-8.61, 4.22, 26.51], [-9.69, 6.0, 27.14], [-9.91, 1.95, 27.57], [-6.89, 0.25, 50.51], [-5.74, 6.41, 49.61], [-0.15, 6.21, 49.58], [-7.0, 4.09, 50.08], [-9.53, 6.28, 48.04], [-2.39, 4.28, 48.05], [-2.56, 0.09, 47.95], [-3.92, 6.41, 47.74], [-6.77, 4.36, 45.95], [-10.92, 6.34, 45.8], [-5.31, 6.29, 45.78], [-6.72, 8.28, 45.72], [-3.89, 6.21, 43.82], [-2.48, 0.09, 43.69], [-2.49, 4.24, 43.7], [-9.53, 6.44, 43.58], [-6.72, 0.2, 41.7], [-5.29, 6.33, 41.59], [-10.92, 6.32, 41.58], [-6.7, 4.13, 41.45], [-9.51, 6.21, 39.59], [-2.48, 4.25, 39.45], [-2.49, 0.08, 39.46], [-3.92, 6.44, 39.34], [-6.72, 4.36, 37.46], [-10.91, 6.33, 37.35], [-5.3, 6.32, 37.34], [-6.7, 8.29, 37.22], [-3.89, 6.21, 35.35], [-2.48, 0.09, 35.22], [-2.49, 4.24, 35.23], [-9.53, 6.44, 35.1], [-6.71, 0.19, 33.23], [-5.3, 6.31, 33.12], [-10.91, 6.32, 33.11], [-6.73, 4.13, 32.98], [-9.45, 6.25, 31.16], [-2.43, 4.29, 30.91], [-2.54, 0.07, 31.01], [-3.94, 6.43, 30.89], [-6.72, 4.36, 28.94], [-5.42, 2.01, 29.1], [-5.4, 6.45, 28.94], [-6.94, 8.27, 28.55], [-1.27, 4.41, 50.51], [-0.12, 2.25, 49.61], [-5.76, 2.05, 49.58], [-1.38, 8.25, 50.08], [-3.91, 2.11, 48.04], [-8.01, 0.11, 48.05], [-8.18, 4.25, 47.95], [-9.53, 2.25, 47.74], [-1.15, 0.2, 45.95], [-5.31, 2.18, 45.8], [-10.93, 2.13, 45.78], [-1.1, 4.12, 45.72], [-9.51, 2.05, 43.82], [-8.1, 4.25, 43.69], [-8.11, 0.08, 43.7], [-3.92, 2.28, 43.58], [-1.1, 4.36, 41.7], [-10.91, 2.17, 41.59], [-5.3, 2.16, 41.58], [-1.09, 8.29, 41.45], [-3.89, 2.05, 39.59], [-8.1, 0.09, 39.45], [-8.11, 4.24, 39.46], [-9.53, 2.28, 39.34], [-1.1, 0.2, 37.46], [-5.29, 2.17, 37.35], [-10.92, 2.16, 37.34], [-1.09, 4.13, 37.22], [-9.51, 2.05, 35.35], [-8.1, 4.25, 35.22], [-8.11, 0.08, 35.23], [-3.92, 2.28, 35.1], [-1.12, 4.37, 33.21], [-10.93, 2.18, 33.14], [-5.31, 2.17, 33.12], [-1.1, 8.3, 32.98], [-3.87, 2.1, 31.17], [-7.98, 0.11, 30.91], [-8.1, 4.23, 30.95], [-9.51, 2.24, 30.95], [-1.2, 0.14, 28.97], [-10.9, 6.23, 29.03], [-10.96, 2.19, 29.01], [-1.15, 4.09, 28.66]], "relaxed_positions_A": [[-1.79, 5.84, 7.09], [-1.68, 1.86, 7.16], [-2.58, 0.0, 7.62], [-4.89, 3.95, 7.79], [-0.06, 5.93, 8.21], [-5.59, 2.03, 8.28], [-0.64, 8.03, 8.48], [-2.77, 4.31, 8.28], [-3.75, 6.19, 9.06], [-3.82, 1.15, 9.18], [-1.1, 5.35, 9.98], [-0.85, 1.95, 10.24], [-0.04, 8.25, 10.79], [-3.49, 3.85, 10.78], [-2.84, 5.98, 11.09], [-2.84, 1.85, 11.05], [-2.18, 8.02, 11.37], [-5.62, 4.11, 11.5], [-4.72, 6.11, 12.1], [-4.52, 1.2, 12.33], [-1.72, 5.37, 12.86], [-1.91, 1.94, 13.11], [-2.8, 8.31, 13.74], [-4.98, 3.87, 13.81], [-0.0, 6.02, 14.09], [-5.62, 1.86, 14.09], [-0.64, 8.03, 14.37], [-2.82, 4.15, 14.44], [-3.71, 6.1, 15.07], [-3.9, 1.2, 15.32], [-1.09, 5.37, 15.84], [-0.9, 1.94, 16.09], [-0.01, 8.31, 16.72], [-3.45, 3.87, 16.8], [-2.81, 6.02, 17.07], [-2.81, 1.86, 17.07], [-2.17, 8.03, 17.35], [-5.61, 4.15, 17.42], [-4.72, 6.1, 18.05], [-4.52, 1.2, 18.3], [-1.72, 5.37, 18.83], [-1.91, 1.94, 19.08], [-2.8, 8.31, 19.71], [-4.98, 3.87, 19.78], [-0.0, 6.02, 20.06], [-5.62, 1.86, 20.06], [-0.64, 8.03, 20.34], [-2.82, 4.15, 20.41], [-3.71, 6.1, 21.04], [-3.9, 1.2, 21.29], [-1.09, 5.37, 21.82], [-0.91, 1.92, 22.06], [-11.24, 8.26, 22.66], [-3.31, 3.82, 22.8], [-2.73, 6.04, 23.09], [-2.76, 1.75, 23.08], [-2.12, 8.05, 23.4], [-5.43, 3.98, 23.27], [-4.68, 6.01, 23.88], [-4.61, 1.58, 24.05], [-1.77, 5.32, 24.93], [-1.92, 2.09, 25.41], [-2.66, 0.18, 26.48], [-5.34, 3.92, 25.6], [-0.03, 6.09, 25.79], [-5.66, 1.82, 25.88], [-0.52, 8.12, 26.09], [-2.93, 3.86, 26.41], [-4.33, 6.22, 27.45], [-4.01, 1.91, 27.2], [-7.4, 5.84, 7.09], [-7.3, 1.86, 7.16], [-8.2, 0.0, 7.62], [-10.5, 3.95, 7.79], [-5.67, 5.93, 8.21], [-11.21, 2.03, 8.28], [-6.26, 8.03, 8.48], [-8.38, 4.31, 8.28], [-9.36, 6.19, 9.06], [-9.44, 1.15, 9.18], [-6.72, 5.35, 9.98], [-6.47, 1.95, 10.24], [-5.66, 8.25, 10.79], [-9.11, 3.85, 10.78], [-8.46, 5.98, 11.09], [-8.46, 1.85, 11.05], [-7.8, 8.02, 11.37], [-0.0, 4.11, 11.5], [-10.34, 6.11, 12.1], [-10.14, 1.2, 12.33], [-7.33, 5.37, 12.86], [-7.53, 1.94, 13.11], [-8.42, 8.31, 13.74], [-10.59, 3.87, 13.81], [-5.62, 6.02, 14.09], [-11.23, 1.86, 14.09], [-6.26, 8.03, 14.37], [-8.43, 4.15, 14.44], [-9.32, 6.1, 15.07], [-9.52, 1.2, 15.32], [-6.71, 5.37, 15.84], [-6.52, 1.94, 16.09], [-5.63, 8.31, 16.72], [-9.07, 3.87, 16.8], [-8.43, 6.02, 17.07], [-8.43, 1.86, 17.07], [-7.78, 8.03, 17.35], [-11.23, 4.15, 17.42], [-10.34, 6.1, 18.05], [-10.14, 1.2, 18.3], [-7.33, 5.37, 18.83], [-7.53, 1.94, 19.08], [-8.42, 8.31, 19.71], [-10.59, 3.87, 19.78], [-5.62, 6.02, 20.06], [-11.23, 1.86, 20.06], [-6.26, 8.03, 20.34], [-8.43, 4.15, 20.41], [-9.32, 6.1, 21.04], [-9.52, 1.2, 21.29], [-6.71, 5.37, 21.82], [-6.58, 1.9, 22.04], [-5.61, 0.03, 22.74], [-9.01, 3.87, 22.8], [-8.38, 6.0, 23.03], [-8.43, 1.83, 23.07], [-7.84, 8.03, 23.39], [-11.16, 4.08, 23.31], [-10.34, 6.1, 23.88], [-10.2, 1.28, 24.1], [-7.61, 5.74, 25.13], [-7.65, 1.94, 25.18], [-8.2, 8.12, 25.71], [-10.59, 3.89, 25.55], [-5.55, 6.04, 25.77], [-11.07, 1.82, 25.87], [-6.06, 8.06, 25.52], [-8.59, 4.24, 26.51], [-9.67, 6.01, 27.13], [-9.9, 1.98, 27.58], [-6.87, 0.28, 50.5], [-5.72, 6.44, 49.61], [-0.13, 6.24, 49.58], [-6.98, 4.12, 50.07], [-9.51, 6.31, 48.04], [-2.38, 4.31, 48.05], [-2.54, 0.13, 47.95], [-3.9, 6.44, 47.74], [-6.75, 4.39, 45.94], [-10.91, 6.37, 45.8], [-5.3, 6.33, 45.78], [-6.7, 8.31, 45.72], [-3.88, 6.25, 43.82], [-2.46, 0.13, 43.69], [-2.47, 4.27, 43.7], [-9.52, 6.48, 43.57], [-6.71, 0.23, 41.69], [-5.27, 6.36, 41.59], [-10.9, 6.35, 41.57], [-6.69, 4.16, 41.45], [-9.5, 6.25, 39.58], [-2.46, 4.29, 39.45], [-2.47, 0.11, 39.46], [-3.9, 6.48, 39.34], [-6.71, 4.39, 37.46], [-10.89, 6.36, 37.35], [-5.28, 6.35, 37.34], [-6.69, 8.32, 37.21], [-3.88, 6.25, 35.35], [-2.46, 0.13, 35.21], [-2.47, 4.27, 35.22], [-9.52, 6.48, 35.1], [-6.71, 0.23, 33.21], [-5.3, 6.35, 33.13], [-10.9, 6.36, 33.1], [-6.71, 4.16, 32.97], [-9.43, 6.28, 31.16], [-2.43, 4.33, 30.89], [-2.53, 0.11, 31.02], [-3.93, 6.48, 30.88], [-6.7, 4.42, 28.94], [-5.4, 2.07, 29.08], [-5.36, 6.51, 28.92], [-6.91, 8.32, 28.52], [-1.26, 4.44, 50.5], [-0.1, 2.28, 49.61], [-5.75, 2.08, 49.58], [-1.36, 8.28, 50.07], [-3.89, 2.15, 48.04], [-8.0, 0.15, 48.05], [-8.16, 4.29, 47.95], [-9.52, 2.28, 47.74], [-1.13, 0.23, 45.94], [-5.29, 2.21, 45.8], [-10.91, 2.17, 45.78], [-1.08, 4.15, 45.72], [-9.5, 2.08, 43.82], [-8.08, 4.29, 43.69], [-8.09, 0.11, 43.7], [-3.9, 2.31, 43.57], [-1.09, 4.39, 41.69], [-10.89, 2.2, 41.59], [-5.28, 2.19, 41.57], [-1.07, 8.32, 41.45], [-3.88, 2.08, 39.58], [-8.08, 0.13, 39.45], [-8.09, 4.27, 39.46], [-9.52, 2.31, 39.34], [-1.09, 0.23, 37.46], [-5.27, 2.2, 37.35], [-10.9, 2.19, 37.34], [-1.07, 4.16, 37.21], [-9.5, 2.08, 35.35], [-8.08, 4.29, 35.21], [-8.09, 0.11, 35.22], [-3.9, 2.31, 35.1], [-1.11, 4.41, 33.2], [-10.92, 2.22, 33.15], [-5.29, 2.2, 33.12], [-1.07, 8.33, 32.97], [-3.86, 2.13, 31.16], [-7.98, 0.16, 30.89], [-8.08, 4.27, 30.94], [-9.51, 2.29, 30.94], [-1.19, 0.2, 28.97], [-10.88, 6.3, 29.01], [-10.96, 2.23, 29.0], [-1.15, 4.15, 28.62]], "largest_force_eV_per_A": 0.068}, "notes_on_the_results": {"warnings": ["The crystals have begun to react or mix, and the values include that. These atoms have lost at least half of their shortest bonds to their own crystal, and are bonded to the other: 1 O of BiInO₃ (from Bi to Ge).", "The comparison with measurements had no search of the whole zone, and took every spin–orbit shift from r²SCAN, so it doesn't test how the edges of BiInO₃ and CdGeAs₂ are found here."]}, "run_times": ["structure search with the learned potential PET-MAD and D3 (228 atoms): 577 s on 16 vCPUs (AMD EPYC).", "r²SCAN+rVV10 potentials and edges of a bulk crystal in our DFT code, 2 runs (8 to 20 atoms): 8 to 10 s each on 16 vCPUs (AMD EPYC).", "HSE06 band edges of a bulk crystal in our DFT code (20 atoms): 13 s on 60 vCPUs (AMD EPYC).", "HSE06 band edges of a bulk crystal in our DFT code (8 atoms): 21 s on 16 vCPUs (AMD EPYC).", "r²SCAN+rVV10 relaxation of a slab in our DFT code, 3 runs (88 to 228 atoms): 200 to 2,344 s each on 16 vCPUs (Intel Xeon).", "r²SCAN+rVV10 single point of a slab in our DFT code (228 atoms): 264 s on 60 vCPUs (Intel Xeon).", "r²SCAN+rVV10 single point of a slab in our DFT code, 2 runs (88 to 140 atoms): 132 to 222 s each on 16 vCPUs (Intel Xeon).", "HSE06 band edges of BiInO₃, at listed points and over the zone, in our DFT code (20 atoms): 39 s on 16 vCPUs (Intel Xeon).", "HSE06 band edges of BiInO₃ over the zone, without and with spin–orbit coupling, each started from r²SCAN, in our DFT code (20 atoms): 426 s on 16 vCPUs (Intel Xeon).", "HSE06 band edges of CdGeAs₂, at listed points and over the zone, in our DFT code (8 atoms): 14 s on 16 vCPUs (Intel Xeon).", "HSE06 band edges of CdGeAs₂ over the zone, without and with spin–orbit coupling, each started from r²SCAN, in our DFT code (8 atoms): 160 s on 16 vCPUs (Intel Xeon)."]}